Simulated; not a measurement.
{"material": "Pnma Ru₄Si₃(001) on R-3m NaScO₂(10-14)", "family": "metals on semiconductors and insulators", "design": {"substrate": "NaScO2", "film": "Ru4Si3", "fit": 1}, "method": "One abrupt interface between two stoichiometric slabs in vacuum, at 0 K, with the film strained to the substrate. Indices are on the axes of each space group's standard setting. Each crystal was relaxed beforehand in r²SCAN+rVV10 in VASP. The learned potential PET-MAD ranked its faces and endings, and with D3 chose the arrangement, and but for magnetic metals and some other magnets set the film's thinning and inner displacements and each slab's far face, which DFT holds as they are. r²SCAN+rVV10 in our DFT code (PAW, 480 eV, dipole correction) relaxed up to 6 Å on each side of the interface, and the same atoms of each slab alone, for up to three pairs of endings. The values are those of the pair with the highest work of separation less the cost of its two cuts, which is the potential's less what the bare slabs gain in DFT. Band edges are those of the unstrained bulk crystals in HSE06, plus any spin–orbit shift from r²SCAN in VASP, lined up by the atoms' potentials in each slab's middle, and followed to the interface along any field there.", "check_against_measurements": {"summary": "The barriers were compared with published measurements on 249 pairs, whatever face was measured and with a pair's two barriers related by its measured gap, and were 0.45 eV off for electrons and 0.53 for holes (root mean square), with the largest misses on wide gaps. Their differences between two substrates under one metal beat predicting none, though for electrons only narrowly without the gaps of over 5 eV, but those between two metals on one substrate didn't: they were 0.44 eV off against 0.38, though 70% of those measured at 0.2 eV or more had the right sign. The works were compared with those of 62 pairs, mostly from liquid drops on ceramics or glass and then raised by 28% (the median by which the solid metals' calculated surface energies exceed their liquids' measured surface tensions), and were 0.76 J/m² too high on average, most of all on nitrides, SiC and diamond, and their differences were worse than predicting none (1.04 against 0.54 J/m²). The dipole is unchecked. Where two metals' barriers were calculated to differ by 0.65 eV or more, the measured difference was typically a third of that, so a ranking of metals is the calculation's, and may not hold in real contacts. The 25 electron barriers that were calculated at 0.6 eV or less, with 1.5 eV or more for holes, were 0.5 eV too low on average. About a fifth of the library was added after this comparison: most of its magnets, ordered alloys and semimetals, every crystal of over 24 atoms, and those with Pr, Nd or a noble gas. Eleven electron barriers with those metals, seven of them Cr's, were then 0.77 eV off, or 0.43 without Cr on BN, which was 2.2 eV too low. Three more were stopped unfinished.", "properties": {"electron barrier": {"bar": "missed, with an error in a change of substrate of 0.63 eV, against a bar of 0.40 and 1.31 for predicting no change", "least_change_taken_as_resolved": "0.65 eV"}, "hole barrier": {"bar": "missed, with an error in a change of substrate of 0.80 eV, against a bar of 0.40 and 1.71 for predicting no change", "least_change_taken_as_resolved": "0.8 eV"}}, "failed": {"a barrier's change between two metals on one substrate": "an error of 0.44 eV, against a bar of 0.40 and 0.38 for predicting no change", "work of separation": "an error in a change of 1.04 J/m², against a bar of 0.45 and 0.54 for predicting no change"}}, "known_limit": "Against measurements of liquid metals on crystals with a gap, this method's works of separation did worse than predicting no change. They are those of ideal, clean faces, and can be many times the measured ones, above all on diamond, SiC and nitrides. Our DFT code often warns that a k-mesh, which is shifted off Γ, lacks the crystal's symmetry. For 107 bulk crystals with that warning, the HSE06 gaps were within 0.1 eV of VASP's. Its effect on the slabs is untested.", "warnings": ["Only those faces of Ru₄Si₃ that have small cells were tried, so it may have one of lower energy.", "Nothing tests how far the two crystals would react in time, or whether this interface could be grown. Other faces, endings or oxygen contents can give very different values."], "caution": "Some of these results are doubtful; see the notes after them.", "substrate": {"formula": "NaScO2", "space_group": "R-3m", "lattice_lengths_A": [3.155, 3.155, 16.061], "face": "(10-14)", "cells_in_the_ending": 1, "outer_planes_before_relaxing": "NaScO₂, NaScO₂ at 2.4 Å", "on_the_relaxed_bare_face": "each element's outermost atom lies at a depth of 0.0 Å for Na, 0.0 Å for O and 0.2 Å for Sc", "hse06_gap_eV": 5.79, "r2scan_rvv10_gap_without_spin_orbit_coupling_eV": 4.54, "spin_orbit_coupling_included": false, "bare_ionisation_energy_eV": 5.99, "bare_electron_affinity_eV": 0.21}, "film": {"formula": "Ru4Si3", "space_group": "Pnma", "lattice_lengths_A": [5.172, 4.007, 17.111], "face": "(001)", "cells_in_the_ending": 1, "outer_planes_before_relaxing": "RuSi, Ru at 1.0 Å, Si at 1.5 Å, Ru at 2.3 Å", "on_the_relaxed_bare_face": "each element's outermost atom lies at a depth of 0.0 Å for Si and 0.2 Å for Ru", "note": "The lattice lengths are the unstrained crystal's, and the bare levels the strained film's.", "bare_work_function_eV": 4.51}, "fit": "3 cells of Ru₄Si₃(001) on 3 of NaScO₂(10-14), with [1-10] along [20-2-1], in 61.3 Å² and 180 atoms; the film is strained by +3.7% and −4.9% in the plane and +1.5% along its normal", "values": {"electron_barrier_eV": 2.04, "hole_barrier_eV": 3.75, "work_of_separation_J_per_m2": 1.31, "shortest_distance_across_A": 1.72, "interface_dipole_eV": 2.26}, "standard_errors": {}, "definitions": {"electron_barrier_eV": "The substrate's conduction edge less the Fermi level.", "hole_barrier_eV": "The Fermi level less the substrate's valence edge.", "work_of_separation_J_per_m2": "The energy to part the interface into two relaxed slabs, with the film still strained.", "shortest_distance_across_A": "The shortest distance between an atom of the substrate and one of the film.", "interface_dipole_eV": "How far joining raises the film's levels against the substrate's, from where a common vacuum level puts them."}, "search": ["the learned potential PET-MAD, with D3's dispersion, relaxed 48 placings of 3 pairs of endings, and has a work of separation of 1.59 J/m² for this one", "NaScO₂ ends, before relaxing and in one cell of its face, in NaScO₂, NaScO₂ at 2.4 Å", "Ru₄Si₃ ends, before relaxing and in one cell of its face, in RuSi, Ru at 1.0 Å, Si at 1.5 Å, Ru at 2.3 Å"], "other_endings": ["in the same DFT with Ru₄Si₃ ending in RuSi, RuSi at 1.1 Å, RuSi at 2.4 Å, which ranks 0.22 J/m² behind: electron barrier 2.68 eV, hole barrier 3.11 eV, dipole +1.84 eV and work of separation 1.08 J/m², with a bare work function of 4.72 eV for Ru₄Si₃ and Si–O nearest across (its joined cell's furthest atom, of Si, moved 1.06 Å)", "in the same DFT with Ru₄Si₃ ending in RuSi, RuSi at 1.3 Å, RuSi at 2.4 Å, which ranks 0.46 J/m² behind: electron barrier 2.62 eV, hole barrier 3.17 eV, dipole +1.75 eV and work of separation 0.97 J/m², with a bare work function of 4.57 eV for Ru₄Si₃ and Ru–O nearest across (its joined cell's furthest atom, of Ru, moved 0.72 Å)"], "bonding": "shortest distance across 1.72 Å (Si–O, the film's atom first); contacts within 1.17 times their covalent radii and 0.7 Å of both atoms' shortest: Si–O 1.6 per nm² at 1.72 Å, Ru–O 6.5 per nm² at 2.17–2.40 Å, Si–Na 1.6 per nm² at 2.66 Å, Si–Sc 1.6 per nm² at 2.77 Å, Ru–Sc 3.3 per nm² at 2.80–2.97 Å, Ru–Na 4.9 per nm² at 2.91–3.23 Å", "structure": {"cell_A": [[0.0, 6.476, 0.0], [-9.465, 0.0, 0.0], [0.0, 0.0, 48.0]], "symbols": "O Na Sc O O Na Sc O O Na Sc O O Na Sc O O Na Sc O O Na Sc O O Na Sc O O Na Sc O O Na Sc O O Na Sc O O Na Sc O O Na Sc O O Na Sc O O Na Sc O O Na Sc O O Na Sc O O Na Sc O O Na Sc O O Na Sc O O Na Sc O O Na Sc O O Na Sc O O Na Sc O O Na Sc O Si Ru Ru Si Si Ru Ru Si Ru Ru Si Ru Ru Si Si Ru Ru Si Si Ru Ru Si Ru Ru Si Ru Ru Si Si Ru Ru Si Si Ru Ru Si Ru Ru Si Ru Ru Si Si Ru Ru Si Si Ru Ru Si Ru Ru Si Ru Ru Si Si Ru Ru Si Si Ru Ru Si Ru Ru Si Ru Ru Si Si Ru Ru Si Si Ru Ru Si Ru Ru Si Ru Ru Si", "substrate_atoms": 96, "positions_from_the_learned_potential_A": [[-3.16, 4.05, 7.05], [-4.73, 2.21, 7.01], [-4.73, 5.35, 7.24], [-6.31, 0.35, 7.27], [-4.73, 5.54, 9.27], [-3.16, 3.71, 9.4], [-3.16, 0.52, 9.36], [-4.73, 1.92, 9.52], [-3.16, 0.6, 11.51], [-4.73, 5.27, 11.63], [-4.73, 2.03, 11.63], [-6.31, 3.46, 11.76], [-4.73, 2.13, 13.76], [-3.16, 0.33, 13.89], [-3.16, 3.56, 13.89], [-4.73, 4.99, 14.02], [-3.16, 3.67, 16.02], [-4.73, 1.86, 16.15], [-4.73, 5.1, 16.15], [-6.31, 0.06, 16.28], [-4.73, 5.21, 18.28], [-3.16, 3.41, 18.38], [-3.16, 0.17, 18.38], [-4.74, 1.6, 18.51], [-3.15, 0.3, 20.49], [-4.76, 4.93, 20.63], [-4.75, 1.73, 20.61], [-6.34, 3.11, 20.81], [-4.73, 1.84, 22.67], [-6.24, 6.44, 22.95], [-3.24, 3.21, 22.92], [-4.75, 4.64, 22.99], [-0.0, 4.05, 7.05], [-1.58, 2.21, 7.01], [-1.58, 5.35, 7.24], [-3.15, 0.35, 7.27], [-1.58, 5.54, 9.27], [-0.0, 3.71, 9.4], [-0.0, 0.52, 9.36], [-1.58, 1.92, 9.52], [-0.0, 0.6, 11.51], [-1.58, 5.27, 11.63], [-1.58, 2.03, 11.63], [-3.16, 3.46, 11.76], [-1.58, 2.13, 13.76], [-0.0, 0.33, 13.89], [0.0, 3.56, 13.89], [-1.58, 4.99, 14.02], [-0.0, 3.67, 16.02], [-1.58, 1.86, 16.15], [-1.58, 5.1, 16.15], [-3.16, 0.06, 16.28], [-1.58, 5.21, 18.28], [-9.46, 3.4, 18.39], [-0.0, 0.15, 18.39], [-1.57, 1.6, 18.54], [-0.01, 0.28, 20.53], [-1.56, 4.94, 20.62], [-1.59, 1.71, 20.63], [-3.14, 3.14, 20.79], [-1.59, 1.87, 22.83], [-3.23, 6.46, 22.72], [-9.37, 3.15, 22.88], [-1.59, 4.77, 22.93], [-6.31, 4.05, 7.05], [-7.89, 2.21, 7.01], [-7.89, 5.35, 7.24], [-9.46, 0.35, 7.27], [-7.89, 5.54, 9.27], [-6.31, 3.71, 9.4], [-6.31, 0.52, 9.36], [-7.89, 1.92, 9.52], [-6.31, 0.6, 11.51], [-7.89, 5.27, 11.63], [-7.89, 2.03, 11.63], [-9.46, 3.46, 11.76], [-7.89, 2.13, 13.76], [-6.31, 0.33, 13.89], [-6.31, 3.56, 13.89], [-7.89, 4.99, 14.02], [-6.31, 3.67, 16.02], [-7.89, 1.86, 16.15], [-7.89, 5.1, 16.15], [-9.46, 0.06, 16.28], [-7.89, 5.21, 18.28], [-6.32, 3.4, 18.38], [-6.31, 0.15, 18.38], [-7.89, 1.58, 18.55], [-6.3, 0.27, 20.52], [-7.88, 4.93, 20.66], [-7.87, 1.66, 20.63], [-9.44, 3.1, 20.8], [-7.87, 1.71, 22.86], [-0.05, 0.04, 22.89], [-6.3, 3.22, 22.98], [-7.88, 4.61, 22.95], [-6.84, 5.13, 40.99], [-8.55, 2.78, 40.92], [-8.99, 5.39, 39.94], [-1.21, 3.09, 39.93], [-7.94, 3.58, 38.71], [-6.41, 5.66, 38.56], [-0.56, 3.95, 37.66], [-8.29, 6.33, 37.13], [-7.47, 4.21, 36.39], [-9.05, 2.05, 35.93], [-0.4, 4.17, 35.21], [-8.45, 6.11, 34.63], [-8.0, 3.48, 33.71], [-6.35, 5.77, 33.6], [-9.09, 5.23, 32.42], [-1.09, 3.24, 32.29], [-6.94, 4.95, 31.35], [-8.41, 2.95, 31.22], [-1.74, 2.37, 30.06], [-0.03, 4.71, 29.9], [-9.11, 2.04, 29.04], [-7.69, 3.96, 28.41], [-8.31, 6.07, 27.6], [-0.63, 4.01, 27.2], [-9.27, 1.94, 26.64], [-8.31, 4.86, 25.02], [-1.72, 2.37, 25.08], [-1.27, 4.62, 24.61], [-0.53, 0.81, 40.99], [-2.24, 4.94, 40.92], [-2.68, 1.07, 39.94], [-4.37, 5.25, 39.93], [-1.63, 5.74, 38.71], [-0.1, 1.35, 38.56], [-3.72, 6.11, 37.66], [-1.98, 2.01, 37.13], [-1.16, 6.37, 36.39], [-2.74, 4.21, 35.93], [-3.56, 6.33, 35.21], [-2.14, 1.79, 34.63], [-1.69, 5.64, 33.71], [-0.04, 1.45, 33.6], [-2.78, 0.91, 32.42], [-4.24, 5.4, 32.29], [-0.63, 0.63, 31.35], [-2.1, 5.11, 31.22], [-4.83, 4.57, 30.07], [-3.19, 0.38, 29.96], [-2.72, 4.21, 29.02], [-1.32, 6.16, 28.44], [-2.18, 1.81, 27.7], [-3.68, 6.05, 27.38], [-3.11, 3.8, 26.45], [-0.91, 6.37, 26.01], [-4.79, 4.9, 25.12], [-3.08, 0.3, 25.32], [-3.69, 2.97, 40.99], [-5.39, 0.62, 40.92], [-5.83, 3.23, 39.94], [-7.52, 0.93, 39.93], [-4.79, 1.42, 38.71], [-3.26, 3.5, 38.56], [-6.87, 1.79, 37.66], [-5.14, 4.17, 37.13], [-4.32, 2.05, 36.39], [-5.89, 6.37, 35.93], [-6.71, 2.02, 35.21], [-5.29, 3.95, 34.63], [-4.84, 1.32, 33.71], [-3.19, 3.61, 33.6], [-5.93, 3.07, 32.42], [-7.4, 1.08, 32.29], [-3.78, 2.79, 31.35], [-5.25, 0.79, 31.22], [-7.99, 0.23, 30.03], [-6.35, 2.54, 30.0], [-5.85, 6.39, 29.03], [-4.5, 1.83, 28.36], [-5.32, 3.99, 27.76], [-6.9, 1.84, 27.5], [-6.18, 6.24, 26.41], [-4.64, 1.94, 25.89], [-7.81, 1.14, 25.11], [-6.67, 3.36, 25.77]], "relaxed_positions_A": [[-3.16, 4.05, 7.05], [-4.73, 2.21, 7.01], [-4.73, 5.35, 7.24], [-6.31, 0.35, 7.27], [-4.73, 5.54, 9.27], [-3.16, 3.71, 9.4], [-3.16, 0.52, 9.36], [-4.73, 1.92, 9.52], [-3.16, 0.6, 11.51], [-4.73, 5.27, 11.63], [-4.73, 2.03, 11.63], [-6.31, 3.46, 11.76], [-4.73, 2.13, 13.76], [-3.16, 0.33, 13.89], [-3.16, 3.56, 13.89], [-4.73, 4.99, 14.02], [-3.16, 3.67, 16.02], [-4.73, 1.86, 16.15], [-4.73, 5.1, 16.15], [-6.31, 0.06, 16.28], [-4.73, 5.21, 18.28], [-3.15, 3.4, 18.4], [-3.16, 0.16, 18.41], [-4.74, 1.59, 18.51], [-3.15, 0.28, 20.5], [-4.76, 4.91, 20.65], [-4.75, 1.72, 20.64], [-6.35, 3.1, 20.82], [-4.74, 1.8, 22.67], [-6.24, 6.41, 22.97], [-3.24, 3.18, 22.95], [-4.76, 4.6, 23.01], [-0.0, 4.05, 7.05], [-1.58, 2.21, 7.01], [-1.58, 5.35, 7.24], [-3.15, 0.35, 7.27], [-1.58, 5.54, 9.27], [-0.0, 3.71, 9.4], [-0.0, 0.52, 9.36], [-1.58, 1.92, 9.52], [0.0, 0.6, 11.51], [-1.58, 5.27, 11.63], [-1.58, 2.03, 11.63], [-3.16, 3.46, 11.76], [-1.58, 2.13, 13.76], [0.0, 0.33, 13.89], [0.0, 3.56, 13.89], [-1.58, 4.99, 14.02], [0.0, 3.67, 16.02], [-1.58, 1.86, 16.15], [-1.58, 5.1, 16.15], [-3.16, 0.06, 16.28], [-1.58, 5.21, 18.28], [-9.46, 3.39, 18.42], [-0.0, 0.16, 18.42], [-1.57, 1.59, 18.55], [-0.01, 0.26, 20.53], [-1.56, 4.91, 20.65], [-1.58, 1.7, 20.67], [-3.14, 3.13, 20.81], [-1.6, 1.85, 22.83], [-3.23, 6.43, 22.73], [-9.38, 3.12, 22.93], [-1.57, 4.73, 22.96], [-6.31, 4.05, 7.05], [-7.89, 2.21, 7.01], [-7.89, 5.35, 7.24], [-9.46, 0.35, 7.27], [-7.89, 5.54, 9.27], [-6.31, 3.71, 9.4], [-6.31, 0.52, 9.36], [-7.89, 1.92, 9.52], [-6.31, 0.6, 11.51], [-7.89, 5.27, 11.63], [-7.89, 2.03, 11.63], [-9.46, 3.46, 11.76], [-7.89, 2.13, 13.76], [-6.31, 0.33, 13.89], [-6.31, 3.56, 13.89], [-7.89, 4.99, 14.02], [-6.31, 3.67, 16.02], [-7.89, 1.86, 16.15], [-7.89, 5.1, 16.15], [-9.46, 0.06, 16.28], [-7.89, 5.21, 18.28], [-6.32, 3.39, 18.41], [-6.31, 0.15, 18.4], [-7.89, 1.57, 18.56], [-6.3, 0.25, 20.52], [-7.88, 4.9, 20.68], [-7.87, 1.65, 20.67], [-9.44, 3.07, 20.83], [-7.87, 1.67, 22.86], [-0.03, -0.0, 22.9], [-6.3, 3.19, 23.01], [-7.9, 4.57, 22.97], [-6.84, 5.17, 41.07], [-8.54, 2.83, 41.0], [-8.98, 5.43, 40.02], [-1.21, 3.13, 40.01], [-7.94, 3.63, 38.79], [-6.41, 5.71, 38.64], [-0.56, 4.0, 37.74], [-8.29, 6.38, 37.22], [-7.47, 4.25, 36.47], [-9.04, 2.09, 36.02], [-0.4, 4.22, 35.29], [-8.44, 6.15, 34.71], [-7.99, 3.53, 33.79], [-6.34, 5.81, 33.69], [-9.08, 5.27, 32.51], [-1.08, 3.28, 32.37], [-6.93, 4.99, 31.44], [-8.4, 3.0, 31.3], [-1.74, 2.38, 30.13], [-0.01, 4.75, 29.96], [-9.11, 2.08, 29.08], [-7.72, 3.98, 28.39], [-8.34, 6.12, 27.66], [-0.7, 4.07, 27.22], [-9.25, 2.02, 26.65], [-8.29, 4.82, 25.09], [-1.73, 2.39, 25.16], [-1.29, 4.64, 24.66], [-0.53, 0.85, 41.07], [-2.23, 4.99, 41.0], [-2.67, 1.11, 40.02], [-4.36, 5.29, 40.01], [-1.63, 5.78, 38.79], [-0.1, 1.39, 38.64], [-3.71, 6.16, 37.74], [-1.98, 2.06, 37.22], [-1.16, 6.41, 36.47], [-2.73, 4.25, 36.02], [-3.55, 6.38, 35.29], [-2.13, 1.84, 34.71], [-1.68, 5.68, 33.79], [-0.03, 1.49, 33.69], [-2.77, 0.95, 32.51], [-4.24, 5.44, 32.37], [-0.62, 0.67, 31.44], [-2.09, 5.16, 31.3], [-4.83, 4.59, 30.15], [-3.2, 0.4, 30.05], [-2.7, 4.24, 29.1], [-1.32, 6.19, 28.49], [-2.18, 1.82, 27.76], [-3.72, 6.08, 27.44], [-3.12, 3.84, 26.55], [-0.86, 6.42, 26.02], [-4.8, 4.88, 25.17], [-3.07, 0.26, 25.37], [-3.68, 3.01, 41.07], [-5.39, 0.67, 41.0], [-5.83, 3.27, 40.02], [-7.52, 0.97, 40.01], [-4.78, 1.47, 38.79], [-3.25, 3.55, 38.64], [-6.87, 1.84, 37.74], [-5.13, 4.22, 37.22], [-4.31, 2.1, 36.47], [-5.89, 6.41, 36.02], [-6.71, 2.06, 35.29], [-5.29, 3.99, 34.71], [-4.84, 1.37, 33.79], [-3.19, 3.65, 33.69], [-5.93, 3.11, 32.51], [-7.39, 1.13, 32.37], [-3.78, 2.83, 31.44], [-5.25, 0.84, 31.3], [-7.98, 0.29, 30.09], [-6.38, 2.55, 30.06], [-5.86, 6.38, 29.09], [-4.52, 1.79, 28.44], [-5.29, 3.98, 27.85], [-6.89, 1.86, 27.53], [-6.15, 6.23, 26.53], [-4.56, 1.97, 26.0], [-7.81, 1.07, 25.15], [-6.61, 3.3, 25.76]], "largest_force_eV_per_A": 0.03}, "notes_on_the_results": {"warnings": ["The joined cell has rearranged, moving an atom of Ru in Ru₄Si₃ by 1.4 Å, and another search could end elsewhere."]}, "run_times": ["structure search with the learned potential PET-MAD and D3 (180 atoms): 320 s on 16 vCPUs (Intel Xeon).", "r²SCAN+rVV10 potentials and edges of a bulk crystal in our DFT code (4 atoms): 4 s on 16 vCPUs (AMD EPYC).", "HSE06 band edges of a bulk crystal in our DFT code (4 atoms): 6 s on 16 vCPUs (AMD EPYC).", "r²SCAN+rVV10 relaxation of a slab in our DFT code, 8 runs (84 to 180 atoms): 108 to 3,794 s each on 16 vCPUs (Intel Xeon).", "r²SCAN+rVV10 single point of a slab in our DFT code, 3 runs (180 atoms): 222 to 480 s each on 60 vCPUs (AMD EPYC, Intel Xeon).", "r²SCAN+rVV10 single point of a slab in our DFT code, 4 runs (84 to 96 atoms): 114 to 354 s each on 16 vCPUs (Intel Xeon)."]}